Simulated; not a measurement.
{"material": "I-42d MgGeP₂(100) on Fm-3m BaTe(100)", "family": "junctions of semiconductors and insulators", "design": {"substrate": "BaTe", "film": "MgGeP2", "fit": 1}, "method": "One abrupt interface between two stoichiometric slabs in vacuum, at 0 K, with the film strained to the substrate. Indices are on the axes of each space group's standard setting. Each crystal was relaxed beforehand in r²SCAN+rVV10 in VASP. The learned potential PET-MAD ranked its faces and endings, and with D3 chose the arrangement, and but for magnetic metals and some other magnets set the film's thinning and inner displacements and each slab's far face, which DFT holds as they are. r²SCAN+rVV10 in our DFT code (PAW, 480 eV, dipole correction) relaxed up to 6 Å on each side of the interface, and the same atoms of each slab alone, for up to three pairs of endings. The values are those of the pair with the highest work of separation less the cost of its two cuts, which is the potential's less what the bare slabs gain in DFT. Band edges are those of the unstrained bulk crystals in HSE06, plus any spin–orbit shift from r²SCAN in VASP, lined up by the atoms' potentials in each slab's middle, and followed to the interface along any field there.", "check_against_measurements": {"summary": "The valence offsets were compared with published measurements on 103 pairs, whatever face was measured, and the conduction offsets on 40, many of them derived from measured gaps. They were 0.91 and 0.93 eV off (root mean square). Half of the valence offsets were within 0.38 eV, but 19 missed by over 1 eV, and the worst by 3.9 eV. Sorted afterwards, those with a face that is said to be made neutral by a partly filled plane, or with a warning of a field, did no better than predicting no change, and those with a gap of over 6 eV were about 1.2 eV off. The work and the dipole are unchecked. About a fifth of the library was added after this comparison: most of its magnets, ordered alloys and semimetals, every crystal of over 24 atoms, and those with Pr, Nd or a noble gas.", "properties": {"valence offset": {"bar": "missed, with a mean error in a change of 0.92 eV, against a bar of 0.35 and 1.76 for predicting no change", "least_change_taken_as_resolved": "0.95 eV"}, "conduction offset": {"bar": "missed, with a mean error in a change of 0.70 eV, against a bar of 0.35 and 1.42 for predicting no change", "least_change_taken_as_resolved": "0.95 eV"}}}, "warnings": ["Nothing tests how far the two crystals would react in time, or whether this interface could be grown. Other faces, endings or oxygen contents can give very different values."], "caution": "Some of these results are doubtful; see the notes after them.", "substrate": {"formula": "BaTe", "space_group": "Fm-3m", "lattice_lengths_A": [7.02, 7.02, 7.02], "face": "(100)", "cells_in_the_ending": 1, "outer_planes_before_relaxing": "BaTe, BaTe at 3.5 Å", "on_the_relaxed_bare_face": "each element's outermost atom lies at a depth of 0.0 Å for Te and 0.1 Å for Ba", "hse06_gap_eV": 2.04, "r2scan_rvv10_gap_without_spin_orbit_coupling_eV": 1.92, "spin_orbit_coupling_included": true, "bare_ionisation_energy_eV": 4.57, "bare_electron_affinity_eV": 2.53}, "film": {"formula": "MgGeP2", "space_group": "I-42d", "lattice_lengths_A": [5.746, 5.746, 10.588], "face": "(100)", "cells_in_the_ending": 1, "outer_planes_before_relaxing": "P₂, Mg₂Ge₂ at 1.4 Å, P₃ at 2.8 Å (the cut goes through a plane of P₄, and leaves it partly filled, with P₂)", "on_the_relaxed_bare_face": "each element's outermost atom lies at a depth of 0.0 Å for P, 1.4 Å for Ge and 1.6 Å for Mg", "note": "The lattice lengths are the unstrained crystal's, and the bare levels the strained film's.", "hse06_gap_eV": 2.09, "r2scan_rvv10_gap_without_spin_orbit_coupling_eV": 1.67, "spin_orbit_coupling_included": true, "bare_ionisation_energy_eV": 5.69, "bare_electron_affinity_eV": 3.61}, "fit": "2 cells of MgGeP₂(100) on 5 of BaTe(100), with [010] along [01-3], in 123.2 Å² and 172 atoms; the film is strained by +4.8% and −3.4% in the plane and −0.7% along its normal", "values": {"valence_offset_eV": 0.7, "conduction_offset_eV": 0.75, "work_of_separation_J_per_m2": 0.45, "shortest_distance_across_A": 2.55, "interface_dipole_eV": 1.82, "alignment": "staggered (type II), with the lower conduction edge in BaTe and the higher valence edge in MgGeP₂"}, "standard_errors": {}, "definitions": {"valence_offset_eV": "The film's valence edge less the substrate's.", "conduction_offset_eV": "The film's conduction edge less the substrate's.", "work_of_separation_J_per_m2": "The energy to part the interface into two relaxed slabs, with the film still strained.", "shortest_distance_across_A": "The shortest distance between an atom of the substrate and one of the film.", "interface_dipole_eV": "How far joining raises the film's levels against the substrate's, from where a common vacuum level puts them."}, "search": ["the learned potential PET-MAD, with D3's dispersion, relaxed 32 placings of 2 pairs of endings, and has a work of separation of 0.46 J/m² for this one", "BaTe ends, before relaxing and in one cell of its face, in BaTe, BaTe at 3.5 Å", "MgGeP₂ ends, before relaxing and in one cell of its face, in P₂, Mg₂Ge₂ at 1.4 Å, P₃ at 2.8 Å (the cut goes through a plane of P₄, and leaves it partly filled, with P₂)"], "other_endings": ["in the same DFT with MgGeP₂ ending in P₂, Mg₂Ge₂ at 1.6 Å, P₃ at 3.0 Å (the cut goes through a plane of P₃, and leaves it partly filled, with P₂), which ranks 0.22 J/m² behind: valence offset +0.16 eV, conduction offset +0.20 eV, dipole +1.49 eV and work of separation 0.40 J/m², with a bare ionisation energy of 5.91 eV for MgGeP₂ and P–Te nearest across (its joined cell's furthest atom, of P, moved 2.17 Å; less sure, for states deep in a bare slab's gap, a rearranged joined cell and a rearranged bare slab)"], "bonding": "shortest distance across 2.55 Å (P–Te, the film's atom first); contacts within 1.17 times their covalent radii and 0.7 Å of both atoms' shortest: P–Te 0.8 per nm² at 2.55 Å, P–Ba 4.1 per nm² at 2.93–3.46 Å, Mg–Te 2.4 per nm² at 2.95–3.10 Å, Ge–Ba 1.6 per nm² at 3.49–3.86 Å", "structure": {"cell_A": [[4.964, 9.928, 0.0], [-9.928, 4.964, 0.0], [0.0, 0.0, 53.76]], "symbols": "Ba Te Ba Te Ba Te Ba Te Ba Te Ba Te Ba Te Ba Te Ba Te Ba Te Ba Te Ba Te Ba Te Ba Te Ba Te Ba Te Ba Te Ba Te Ba Te Ba Te Ba Te Ba Te Ba Te Ba Te Ba Te Ba Te Ba Te Ba Te Ba Te Ba Te P P Mg Mg Ge Ge P P P P Mg Mg Ge Ge P P P P Mg Mg Ge Ge P P P P Mg Mg Ge Ge P P P P Mg Mg Ge Ge P P P P Mg Mg Ge Ge P P P P Mg Mg Ge Ge P P P P Mg Mg Ge Ge P P P P Mg Mg Ge Ge P P P P Mg Mg Ge Ge P P P P Mg Mg Ge Ge P P P P Mg Mg Ge Ge P P P P Mg Mg Ge Ge P P P P Mg Mg Ge Ge P P", "substrate_atoms": 60, "positions_from_the_learned_potential_A": [[-2.48, 7.45, 7.22], [-4.96, 4.97, 7.15], [-4.96, 4.97, 10.63], [-2.48, 7.45, 10.65], [-2.48, 7.45, 14.15], [-4.96, 4.96, 14.15], [-4.96, 4.96, 17.66], [-2.48, 7.45, 17.66], [-2.49, 7.42, 21.1], [-4.99, 4.99, 21.28], [-4.83, 4.7, 24.89], [-2.41, 7.3, 24.68], [-2.48, 12.41, 7.22], [-4.96, 9.93, 7.15], [-4.96, 9.93, 10.63], [-2.48, 12.42, 10.65], [-2.48, 12.41, 14.15], [-4.96, 9.93, 14.15], [-4.96, 9.93, 17.66], [-2.48, 12.41, 17.66], [-2.51, 12.44, 21.2], [-4.99, 9.88, 21.22], [-4.93, 9.86, 24.65], [-2.74, 12.55, 24.79], [-7.44, 7.45, 7.22], [-9.92, 4.97, 7.15], [-9.92, 4.97, 10.63], [-7.44, 7.45, 10.65], [-7.45, 7.45, 14.15], [-0.0, 0.0, 14.15], [0.0, 0.0, 17.66], [-7.45, 7.45, 17.66], [-7.47, 7.39, 21.15], [-4.96, 14.87, 21.21], [4.73, 9.92, 24.77], [-7.4, 7.23, 25.57], [2.49, 7.45, 7.22], [0.0, 4.97, 7.15], [0.01, 4.97, 10.63], [2.49, 7.45, 10.65], [2.48, 7.45, 14.15], [0.0, 4.96, 14.15], [-0.0, 4.96, 17.66], [2.48, 7.45, 17.66], [2.49, 7.44, 21.22], [0.04, 4.97, 21.17], [0.1, 4.77, 24.68], [2.56, 7.26, 25.0], [-2.48, 2.49, 7.22], [0.0, 9.93, 7.15], [0.01, 9.93, 10.63], [-2.48, 2.49, 10.65], [-2.48, 2.48, 14.15], [0.0, 9.93, 14.15], [-0.0, 9.93, 17.66], [-2.48, 2.48, 17.66], [-2.49, 2.48, 21.02], [-0.04, 9.89, 21.07], [-0.21, 10.08, 24.47], [-2.46, 2.38, 24.24], [-3.11, 5.78, 46.61], [-1.07, 6.6, 46.41], [0.94, 2.32, 44.83], [-4.51, 7.18, 45.03], [-3.38, 3.87, 45.11], [-0.03, 4.8, 45.18], [-1.72, 4.42, 43.61], [1.83, 5.64, 43.88], [-2.91, 8.64, 43.87], [-6.7, 7.14, 43.69], [-2.35, 6.54, 42.37], [-1.07, 2.55, 42.22], [-7.3, 9.01, 42.37], [-6.09, 5.27, 42.34], [-5.45, 9.6, 41.08], [-4.28, 5.74, 40.91], [0.82, 3.54, 40.91], [-0.49, 7.12, 40.74], [-8.55, 6.5, 39.49], [-4.84, 7.74, 39.49], [-3.6, 4.01, 39.48], [0.14, 5.25, 39.48], [-1.73, 4.64, 38.23], [1.93, 5.74, 38.06], [-2.91, 8.5, 38.06], [-6.7, 7.12, 37.89], [-2.35, 6.5, 36.63], [-1.12, 2.78, 36.63], [-7.32, 8.98, 36.63], [-6.07, 5.25, 36.63], [-5.45, 9.6, 35.37], [-4.28, 5.74, 35.2], [0.82, 3.54, 35.21], [-0.49, 7.12, 35.03], [-8.55, 6.5, 33.78], [-4.84, 7.74, 33.78], [-3.6, 4.01, 33.78], [0.14, 5.25, 33.78], [-1.73, 4.64, 32.52], [1.93, 5.74, 32.35], [-2.91, 8.5, 32.35], [-6.65, 7.06, 32.14], [-2.47, 6.47, 30.93], [-0.82, 2.87, 31.11], [-7.25, 8.96, 30.95], [-6.13, 5.21, 30.8], [-5.54, 9.68, 29.52], [-4.31, 5.58, 29.32], [0.89, 3.69, 29.57], [-0.54, 7.22, 29.51], [2.9, 6.45, 27.92], [-4.46, 7.81, 28.2], [-0.92, 9.1, 28.28], [0.33, 5.49, 28.18], [-1.35, 4.18, 27.19], [-2.67, 8.89, 26.67], [-0.63, 10.75, 46.61], [1.41, 11.56, 46.41], [3.43, 7.28, 44.83], [-2.03, 12.15, 45.03], [-0.9, 8.84, 45.11], [2.45, 9.77, 45.18], [0.77, 9.39, 43.61], [-0.66, 0.68, 43.88], [-5.39, 3.67, 43.87], [-4.22, 12.1, 43.69], [0.13, 11.5, 42.37], [1.41, 7.51, 42.22], [-4.81, 13.98, 42.37], [-3.61, 10.23, 42.34], [-7.94, 4.64, 41.08], [-1.8, 10.7, 40.91], [3.3, 8.5, 40.91], [-2.97, 2.15, 40.74], [-6.07, 11.46, 39.49], [-2.36, 12.71, 39.49], [-1.11, 8.98, 39.48], [2.62, 10.22, 39.48], [0.75, 9.6, 38.23], [-0.56, 0.77, 38.06], [-5.39, 3.54, 38.06], [-4.21, 12.08, 37.89], [0.13, 11.46, 36.63], [1.36, 7.74, 36.63], [-4.84, 13.94, 36.63], [-3.59, 10.22, 36.63], [-7.94, 4.64, 35.37], [-1.8, 10.7, 35.2], [3.3, 8.5, 35.21], [-2.97, 2.15, 35.03], [-6.07, 11.46, 33.78], [-2.36, 12.71, 33.78], [-1.11, 8.98, 33.78], [2.62, 10.22, 33.78], [0.75, 9.6, 32.52], [-0.56, 0.77, 32.35], [-5.39, 3.54, 32.35], [-4.22, 12.11, 32.16], [0.02, 11.44, 30.96], [1.42, 7.77, 30.97], [-4.84, 13.92, 30.84], [-3.68, 10.23, 30.91], [-8.04, 4.73, 29.41], [-1.98, 10.81, 29.46], [3.3, 8.47, 29.41], [-2.74, 2.02, 29.95], [0.77, 1.85, 27.94], [-2.25, 12.72, 27.81], [-3.23, 3.66, 28.46], [3.08, 10.53, 28.31], [0.92, 10.34, 27.24], [-4.76, 2.47, 27.13]], "relaxed_positions_A": [[-2.48, 7.45, 7.22], [-4.96, 4.97, 7.15], [-4.96, 4.97, 10.63], [-2.48, 7.45, 10.65], [-2.48, 7.45, 14.15], [-4.96, 4.96, 14.15], [-4.96, 4.96, 17.66], [-2.48, 7.45, 17.66], [-2.47, 7.42, 21.13], [-4.98, 4.99, 21.28], [-4.67, 4.72, 24.99], [-2.35, 7.4, 24.64], [-2.48, 12.41, 7.22], [-4.96, 9.93, 7.15], [-4.96, 9.93, 10.63], [-2.48, 12.42, 10.65], [-2.48, 12.41, 14.15], [-4.96, 9.93, 14.15], [-4.96, 9.93, 17.66], [-2.48, 12.41, 17.66], [-2.5, 12.45, 21.22], [-4.98, 9.89, 21.2], [-4.87, 9.91, 24.64], [-2.71, 12.6, 24.77], [-7.44, 7.45, 7.22], [-9.92, 4.97, 7.15], [-9.92, 4.97, 10.63], [-7.44, 7.45, 10.65], [-7.45, 7.45, 14.15], [0.0, 0.0, 14.15], [0.0, 0.0, 17.66], [-7.45, 7.45, 17.66], [-7.45, 7.4, 21.14], [-4.94, 14.89, 21.21], [4.74, 9.92, 24.85], [-7.17, 7.29, 25.8], [2.49, 7.45, 7.22], [0.0, 4.97, 7.15], [0.01, 4.97, 10.63], [2.49, 7.45, 10.65], [2.48, 7.45, 14.15], [0.0, 4.96, 14.15], [0.0, 4.96, 17.66], [2.48, 7.45, 17.66], [2.49, 7.46, 21.26], [0.06, 4.98, 21.18], [0.12, 4.76, 24.74], [2.57, 7.26, 24.96], [-2.48, 2.49, 7.22], [0.0, 9.93, 7.15], [0.01, 9.93, 10.63], [-2.48, 2.49, 10.65], [-2.48, 2.48, 14.15], [0.0, 9.93, 14.15], [0.0, 9.93, 17.66], [-2.48, 2.48, 17.66], [-2.48, 2.5, 21.02], [-0.03, 9.91, 21.06], [-0.18, 10.15, 24.46], [-2.39, 2.34, 24.22], [-3.14, 5.78, 46.61], [-1.1, 6.59, 46.4], [0.91, 2.31, 44.83], [-4.54, 7.18, 45.03], [-3.41, 3.87, 45.11], [-0.06, 4.79, 45.18], [-1.75, 4.41, 43.61], [1.79, 5.64, 43.88], [-2.94, 8.63, 43.86], [-6.73, 7.13, 43.69], [-2.38, 6.53, 42.36], [-1.1, 2.54, 42.21], [-7.33, 9.0, 42.36], [-6.12, 5.26, 42.34], [-5.49, 9.59, 41.08], [-4.31, 5.73, 40.91], [0.79, 3.53, 40.91], [-0.52, 7.11, 40.74], [-8.58, 6.49, 39.48], [-4.87, 7.73, 39.48], [-3.63, 4.01, 39.48], [0.1, 5.24, 39.48], [-1.76, 4.63, 38.22], [1.89, 5.73, 38.05], [-2.94, 8.49, 38.06], [-6.73, 7.11, 37.88], [-2.38, 6.49, 36.63], [-1.15, 2.77, 36.63], [-7.35, 8.97, 36.63], [-6.1, 5.24, 36.63], [-5.49, 9.59, 35.37], [-4.31, 5.73, 35.2], [0.79, 3.53, 35.2], [-0.52, 7.11, 35.03], [-8.58, 6.49, 33.77], [-4.87, 7.73, 33.78], [-3.63, 4.01, 33.77], [0.1, 5.24, 33.77], [-1.76, 4.63, 32.52], [1.89, 5.73, 32.35], [-2.94, 8.49, 32.35], [-6.7, 7.07, 32.14], [-2.49, 6.47, 30.9], [-0.85, 2.87, 31.11], [-7.3, 8.96, 30.92], [-6.13, 5.22, 30.83], [-5.57, 9.67, 29.5], [-4.35, 5.62, 29.33], [0.83, 3.69, 29.55], [-0.52, 7.21, 29.54], [2.86, 6.46, 27.89], [-4.73, 7.74, 28.02], [-0.96, 9.08, 28.3], [0.27, 5.5, 28.15], [-1.53, 4.36, 27.13], [-2.72, 8.85, 26.7], [-0.66, 10.74, 46.61], [1.38, 11.56, 46.4], [3.39, 7.28, 44.83], [-2.06, 12.14, 45.03], [-0.93, 8.83, 45.11], [2.42, 9.76, 45.18], [0.73, 9.38, 43.61], [-0.69, 0.67, 43.88], [-5.42, 3.66, 43.86], [-4.25, 12.09, 43.69], [0.1, 11.49, 42.36], [1.38, 7.51, 42.21], [-4.84, 13.97, 42.36], [-3.64, 10.22, 42.34], [-7.97, 4.63, 41.08], [-1.83, 10.69, 40.91], [3.27, 8.49, 40.91], [-3.0, 2.14, 40.74], [-6.1, 11.45, 39.48], [-2.39, 12.7, 39.48], [-1.14, 8.97, 39.48], [2.59, 10.21, 39.48], [0.72, 9.59, 38.22], [-0.59, 0.76, 38.05], [-5.42, 3.53, 38.06], [-4.24, 12.07, 37.88], [0.1, 11.45, 36.63], [1.33, 7.73, 36.63], [-4.87, 13.93, 36.63], [-3.62, 10.21, 36.63], [-7.97, 4.63, 35.37], [-1.83, 10.69, 35.2], [3.27, 8.49, 35.2], [-3.0, 2.14, 35.03], [-6.1, 11.45, 33.77], [-2.39, 12.7, 33.78], [-1.14, 8.97, 33.77], [2.59, 10.21, 33.77], [0.72, 9.59, 32.52], [-0.59, 0.76, 32.35], [-5.42, 3.53, 32.35], [-4.25, 12.07, 32.16], [0.01, 11.43, 30.94], [1.44, 7.78, 30.97], [-4.86, 13.89, 30.85], [-3.71, 10.2, 30.88], [-8.01, 4.66, 29.46], [-1.98, 10.8, 29.47], [3.3, 8.46, 29.4], [-2.76, 2.03, 29.91], [0.98, 1.73, 28.08], [-2.24, 12.68, 27.84], [-3.29, 3.69, 28.45], [3.08, 10.53, 28.29], [0.9, 10.28, 27.25], [-4.78, 2.42, 27.1]], "largest_force_eV_per_A": 0.05}, "notes_on_the_results": {"known_limit": "Our DFT code often warns that a k-mesh, which is shifted off Γ, lacks the crystal's symmetry. For 107 bulk crystals with that warning, the HSE06 gaps were within 0.1 eV of VASP's. Its effect on the slabs is untested. ", "warnings": ["MgGeP₂'s bare levels, and so the dipole, are those of its partly filled plane, and may be far from a real surface's. So may the line-up, where the crystals hardly bond.", "The joined cell has rearranged, moving an atom of P in MgGeP₂ by 1.4 Å, and another search could end elsewhere."]}, "run_times": ["structure search with the learned potential PET-MAD and D3 (172 atoms): 371 s on 16 vCPUs (AMD EPYC).", "r²SCAN+rVV10 potentials and edges of a bulk crystal in our DFT code, 2 runs (2 to 8 atoms): 5 to 9 s each on 16 vCPUs (AMD EPYC).", "HSE06 band edges of a bulk crystal in our DFT code, 2 runs (2 to 8 atoms): 9 to 10 s each on 16 vCPUs (AMD EPYC).", "r²SCAN+rVV10 relaxation of a slab in our DFT code, 5 runs (60 to 172 atoms): 58 to 651 s each on 16 vCPUs (AMD EPYC, Intel Xeon).", "r²SCAN+rVV10 single point of a slab in our DFT code, 5 runs (60 to 172 atoms): 46 to 205 s each on 16 vCPUs (Intel Xeon)."]}